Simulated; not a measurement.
{"property": "how strain changes a point defect's energies", "host": "α-Al2O3", "formula": "Al2O3", "defect": "Te on a site of O", "symbol": "Te_O", "method": "Plane-wave PAW DFT, in a supercell of 190 sites with one k-point away from Γ, Gaussian smearing of 0.01 eV and no symmetry, at 0 K and without vibrations, dispersion or spin–orbit coupling. Each charge starts from its own lowest site, structure and spin, which a search of many sites, rebonded shapes and random moves had found in r²SCAN and HSE06, without strain. HSE06 relaxed the atoms to 0.005 eV/Å without strain, and to 0.01 at each strain of the series. DD-r²SCAN and r²SCAN each moved the atoms again, without strain. Each method has its own lattice and elastic constants, and its cutoff's middle is 510 eV in HSE06, 570 eV in DD-r²SCAN and 570 eV in r²SCAN. DD-r²SCAN is a dielectric-dependent global hybrid on r²SCAN, whose 32.2% of exact exchange is the inverse of r²SCAN's optical permittivity. G₀W₀ gives only the slope of the host's gap, on r²SCAN's orbitals and lattice and among 4×4×4 k-points. Each relaxed cell was searched for lower electronic states. A strained one starts from the unstrained structure and magnetic order, so another form may come lower under strain. Dipoles come from the stress less the perfect supercell's, averaged over the defect's own symmetry.", "known_error": "Against measurements, and as a share of their mean size, HSE06 missed the volumes of 12 dopants in Si, Ge, GaAs and diamond by 20% on average, the pressure shifts of 16 levels in Si, Ge, GaAs and InP by 19%, and the traceless dipoles of 6 defects in Si and diamond by 26%, with every clear sign right. Most of those levels' shifts are largely the band's own. No other host was checked, and so no oxide or nitride.", "definitions": "Strain and stress are positive in tension. The conventional cell's a lies along x and its b in the plane of x and y, and tensors are listed as xx, yy, zz, yz, xz and xy. The elastic dipole is minus the formation energy's slope in the strain, with the atoms' chemical potentials fixed. The relaxation volume is that energy's slope in the pressure, where 1 Å³ is 6.24 meV/GPa. It's the crystal's change of volume at a fixed number of sites. An atom's listed neighbours are only its nearest, and may leave out bonds that are over about a tenth longer. Under biaxial strain the crystal is a film on the named plane with a free face, and under uniaxial stress a bar along the named direction with free sides, both by linear elasticity. Slopes are for the printed orientation under each equivalent plane or direction. The series takes at each sign the one that lowers the energy most, as if the defect could turn. The values hold only for the printed form and its copies under the host's symmetry. Any form on an unlike site or along an unlike bond wasn't strained, though it can lie close in energy and have slopes of the other sign.", "notes": ["By the search it can also take the charge -2, +1, +2, +4, +5 and +6, at which it wasn't strained."], "host_crystal": {"space_group": "R-3c", "a_b_c_Å": {"HSE06": [4.753, 4.753, 12.98], "DD-r²SCAN": [4.719, 4.719, 12.89], "r²SCAN": [4.759, 4.759, 12.996]}, "volume_per_atom_Å3": {"HSE06": 8.46, "DD-r²SCAN": 8.29, "r²SCAN": 8.5}, "bulk_modulus_GPa": {"HSE06": 258, "DD-r²SCAN": 277, "r²SCAN": 255}, "elastic_constants_in_HSE06_GPa": {"C11": 500, "C12": 166, "C13": 121, "C14": 21, "C24": -21, "C33": 503, "C44": 150, "C56": 21, "C66": 167}, "band_gap_eV": {"HSE06": 8.17, "DD-r²SCAN": 10.51, "r²SCAN": 7.15}, "gap_under_pressure_meV_per_GPa": {"HSE06": 51.3, "DD-r²SCAN": 50.2, "r²SCAN": 49.6, "G₀W₀": 56.8}}, "states": [{"charge": 0, "net_spin_μB": 0, "structure_in_HSE06": {"point_group_within_0.1_Å": "2", "in_words": "One Te has 4 Al at 2.27 to 2.35 Å, and lies 0.20 Å from a site of O, which in the perfect crystal has 4 neighbours at a mean 1.91 Å. The host's other largest moves are Al by 0.54 Å and Al by 0.53 Å.", "nearest_atoms_Å": ["Te 0.00 0.00 0.00", "Al 2.07 0.03 -0.93", "Al -1.00 1.80 0.94", "Al -0.80 -1.59 -1.54", "Al -0.98 -1.49 1.54"]}, "Bader_charges_and_volumes_in_HSE06": "Te -1.45 e and 23.4 Å³; the perfect host's Al +2.59 e and 3.1 Å³; the perfect host's O -1.72 e and 12.0 Å³", "elastic_dipole_eV": {"HSE06": [46.5, 46.4, 43.1, 5.9, -10.2, 0.0], "DD-r²SCAN": [49.2, 49.3, 45.8, 6.4, -11.1, 0.1], "r²SCAN": [46.9, 46.9, 43.7, 5.9, -10.2, 0.0]}, "relaxation_volume_Å3": {"HSE06": 28.1, "DD-r²SCAN": 27.8, "r²SCAN": 28.7}, "slopes_of_the_formation_energy": {"meV_per_%_of_biaxial_strain": {"(0 0 1)": {"HSE06": -721, "DD-r²SCAN": -764, "r²SCAN": -731}}, "meV_per_%_of_strain_under_uniaxial_stress": {"[1 0 0], [0 1 0]": {"HSE06": -242, "DD-r²SCAN": -257, "r²SCAN": -247}, "[1 1 0]": {"HSE06": -274, "DD-r²SCAN": -295, "r²SCAN": -280}}}}], "agreement_of_the_methods": "Each of the defect's volumes and slopes has 3 methods. Of the 4 that aren't close to zero, they agree on every sign, and their range is a median 6% of the largest size.", "series_in_HSE06": {"hydrostatic_pressure": {"volume_change_%": [-1.5, 0.0, 1.5], "pressure_GPa": [3.99, 0.0, -3.74], "band_gap_eV": [8.369, 8.17, 7.973], "charge_0": {"change_in_formation_energy_meV": [684, 0, -674], "mean_distance_from_Te_to_its_4_nearest_Al_Å": [2.298, 2.31, 2.323]}}, "biaxial_strain_on_(0 0 1)": {"strain_%": [-2.0, -1.0, 0.0, 1.0, 2.0], "stress_GPa": [-13.01, -6.29, 0.0, 5.88, 11.37], "volume_change_per_unit_strain": 1.52, "band_gap_eV": [8.594, 8.408, 8.17, 7.843, 7.519], "charge_0": {"change_in_formation_energy_meV": [1453, 723, 0, -720, -1440], "mean_distance_from_Te_to_its_4_nearest_Al_Å": [2.284, 2.296, 2.31, 2.326, 2.343]}}, "uniaxial_stress_along_[1 0 0]_unless_another_is_named": {"strain_%": [-1.0, 0.0, 1.0], "stress_GPa": [-4.3, 0.0, 4.23], "volume_change_per_unit_strain": 0.53, "band_gap_eV": [8.242, 8.17, 8.053], "charge_0": {"direction": ["[1 0 0]", null, "[1 1 0]"], "change_in_formation_energy_meV": [241, 0, -277], "mean_distance_from_Te_to_its_4_nearest_Al_Å": [2.308, 2.31, 2.319]}}}, "run_times": ["HSE06 relaxation and search for lower states of the perfect supercell, in the DFT code (190 atoms): 35 s on one H200.", "HSE06 relaxation and search for lower states, in the DFT code (190 atoms): 26 s on one H100.", "HSE06 relaxations and searches for lower states under strain of the perfect supercell, in the DFT code (190 atoms): 43 s on one H100.", "HSE06 relaxations and searches for lower states under strain of the perfect supercell, in the DFT code, 3 runs (190 atoms): 38 to 74 s each on one H200.", "HSE06 relaxations and searches for lower states under strain, in the DFT code (190 atoms): 144 s on one H100.", "DD-r²SCAN relaxation and search for lower states of the perfect supercell, in the DFT code (190 atoms): 36 s on one H200.", "DD-r²SCAN relaxation and search for lower states, in the DFT code (190 atoms): 35 s on one H100.", "r²SCAN relaxation and search for lower states of the perfect supercell, in the DFT code (190 atoms): 118 s on 8 vCPUs (AMD EPYC).", "r²SCAN relaxation and search for lower states, in the DFT code (190 atoms): 215 s on 8 vCPUs (AMD EPYC 9755)."]}